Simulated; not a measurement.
{"property": "energy of slip along a plane", "host": "Mg", "host_structure": "hcp", "slip": "slip by 1/3[2 -1 -1 0] on (0 0 0 1)", "series": ["The slip by 1/3[2 -1 -1 0] on (0 0 0 1) in hcp crystals", "Slip in hcp Mg"], "definition": "It's the generalised stacking-fault energy: the excess over the perfect crystal, for each unit of area, as the crystal above a plane slips on that below. Its highest value is the unstable fault energy, and isn't a dislocation's Peierls barrier. On the straight path the atoms and the cell relax only along the normal. Its second half mirrors its first. On the free path they also relax sideways, at right angles to the vector. No atom relaxes along the vector, and the plane keeps its smallest cell, so a lower route may exist.", "method": "r²SCAN, with plane waves and PAW, in a leaning periodic cell of 8 atoms with no vacuum, and one slip plane in its 21 Å. The learned potential PET-MAD mapped 121 shifts, up to 1.1 Å to either side of the straight path. Its lowest route gave the free path's starts. The plane waves faded out smoothly about a cutoff of 300 eV, with Gaussian smearing of 0.2 eV, and energies are taken to zero width. It was relaxed on 14×14×3 (generalised) k-points, and its energy is on 27×27×4 (generalised). The DFT code's search for lower electronic states ran on each final structure, and included magnetic ones. PBEsol, RPBE and LDA repeated the highest points as single points on r²SCAN's structures, at 300, 300 and 300 eV. The structures were scaled by 0.999 for PBEsol, 1.016 for RPBE and 0.986 for LDA, which brings the pure host to that functional's own volume. There is no spin–orbit coupling, and no vibration or temperature. Neighbours are listed out to 3.86 Å, or to 1.22 times the nearest one's distance if that is more.", "known_errors": "The energy of slip hasn't been checked against measurements. Cells half as long again moved six curves' tops by 0.3% on average. A search on a wider grid, with about four times the points, found no lower unbroken path for any of 20 curves drawn at random.", "geometry_r2SCAN": {"vector_in_the_printed_cells_ang": [-1.59, 2.754, 0.0], "its_length_ang": 3.18, "gap_between_the_atomic_planes_ang": 2.579}, "straight_path": {"highest_energy_mJ_per_m2": {"r2SCAN": 322, "PBEsol": 278, "RPBE": 258, "LDA": 284}, "its_share_of_the_vector": 0.5, "steepest_slope_r2SCAN_GPa": 3.23, "curve_r2SCAN": {"share_of_the_vector": [0.083, 0.167, 0.25, 0.333, 0.417, 0.5], "energy_mJ_per_m2": [27.3, 97.0, 182, 256, 306, 322], "restoring_stress_GPa": [1.97, 3.12, 3.14, 2.4, 1.29, 0.0], "expansion_along_the_normal_ang": [0.06, 0.12, 0.17, 0.21, 0.24], "shortest_distance_across_the_plane_ang": ["Mg–Mg 3.06", "Mg–Mg 3.00", "Mg–Mg 2.98", "Mg–Mg 2.97", "Mg–Mg 2.97", "Mg–Mg 2.98"]}, "at_the_highest_point_r2SCAN": {"on_the_coarser_mesh_mJ_per_m2": 336, "nearest_inequivalent_atoms": [{"element": "Mg", "height_ang": -3.99, "neighbours_ang": "6 Mg at 3.161, 6 Mg at 3.180"}, {"element": "Mg", "height_ang": -1.42, "neighbours_ang": "1 Mg at 2.976, 3 Mg at 3.161, 6 Mg at 3.180, 2 Mg at 3.731"}], "cell_ang": [[3.18, 0.0, 0.0], [1.59, 2.754, 0.0], [-0.795, 1.377, 20.871]], "atoms_ang": ["Mg 1.590 0.918 1.169", "Mg 3.180 1.836 3.751", "Mg 1.590 0.918 6.325", "Mg 3.180 1.836 8.898", "Mg 0.795 2.295 11.730", "Mg 2.385 3.213 14.303", "Mg 0.795 2.295 16.877", "Mg 2.385 3.213 19.459"]}}, "free_path": {"highest_energy_mJ_per_m2": {"r2SCAN": 113, "PBEsol": 95.1, "RPBE": 88.4, "LDA": 97.8}, "its_share_of_the_vector": 0.72, "curve_r2SCAN": {"share_of_the_vector": [0.083, 0.167, 0.25, 0.333, 0.417, 0.5, 0.583, 0.667, 0.72, 0.75, 0.833, 0.917], "energy_mJ_per_m2": [25.8, 77.6, 111, 104, 71.7, 52.0, 71.7, 104, 113, 111, 77.6, 25.8], "restoring_stress_GPa": [1.77, 1.85, 0.56, -0.93, -1.3, 0.0, 1.3, 0.93, 0.03, -0.57, -1.85, -1.77], "expansion_along_the_normal_ang": [0.06, 0.01, 0.06, 0.06], "move_to_the_side_ang": [-0.06, -0.2, -0.4, -0.63, -0.83, -0.91, -0.83, -0.63, -0.48, -0.4, -0.2, -0.06], "shortest_distance_across_the_plane_ang": ["Mg–Mg 3.08", "Mg–Mg 3.06", "Mg–Mg 3.08", "Mg–Mg 3.08", "Mg–Mg 3.09", "Mg–Mg 3.18", "Mg–Mg 3.09", "Mg–Mg 3.08", "Mg–Mg 3.10", "Mg–Mg 3.08", "Mg–Mg 3.06", "Mg–Mg 3.08"]}, "at_the_highest_point_r2SCAN": {"on_the_coarser_mesh_mJ_per_m2": 125, "nearest_inequivalent_atoms": [{"element": "Mg", "height_ang": -3.9, "neighbours_ang": "1 Mg at 3.154, 3 Mg at 3.162, 2 Mg at 3.168, 6 Mg at 3.180"}, {"element": "Mg", "height_ang": -1.33, "neighbours_ang": "2 Mg at 3.098, 1 Mg at 3.154, 2 Mg at 3.168, 6 Mg at 3.180, 1 Mg at 3.748"}, {"element": "Mg", "height_ang": 1.33, "neighbours_ang": "2 Mg at 3.098, 1 Mg at 3.156, 2 Mg at 3.168, 6 Mg at 3.180, 1 Mg at 3.748"}, {"element": "Mg", "height_ang": 3.9, "neighbours_ang": "1 Mg at 3.156, 3 Mg at 3.162, 2 Mg at 3.168, 6 Mg at 3.180"}], "cell_ang": [[3.18, 0.0, 0.0], [1.59, 2.754, 0.0], [0.863, -0.53, 20.691]], "atoms_ang": ["Mg 1.578 0.911 1.252", "Mg 3.167 1.829 3.830", "Mg 1.579 0.912 6.404", "Mg 3.155 1.821 8.980", "Mg 2.454 0.389 11.636", "Mg 4.032 1.300 14.212", "Mg 2.442 0.382 16.786", "Mg 4.032 1.299 19.364"]}}, "perfect_crystal_r2SCAN": {"space_group": "P6_3/mmc (194)", "unstrained_cell_to_which_the_indices_refer": {"a_ang": 3.18, "b_ang": 3.18, "c_ang": 5.157, "alpha": 90.0, "beta": 90.0, "gamma": 120.0}, "bulk_modulus_at_fixed_shape_and_sites_GPa": 40, "atoms": [{"element": "Mg", "neighbours_ang": "6 Mg at 3.166, 6 Mg at 3.180"}]}, "run_times": ["r²SCAN relaxation of the perfect crystal, in the DFT code (2 atoms): 12 s on 8 vCPUs (AMD EPYC).", "a search of paths of slip on the learned potential PET-MAD (6 atoms): 25 s on 16 vCPUs (AMD EPYC).", "r²SCAN single points of the perfect crystal, in the DFT code (8 atoms): 26 s on 8 vCPUs (Intel Xeon).", "r²SCAN relaxations and single points along a slip, in the DFT code, 4 runs (8 atoms): 145 to 1,263 s each on 16 vCPUs (AMD EPYC 9755, Intel Xeon).", "PBEsol search for the perfect crystal's volume, in the DFT code (2 atoms): 4 s on 8 vCPUs (AMD EPYC).", "PBEsol single points on r²SCAN's structures, in the DFT code (8 atoms): 70 s on 16 vCPUs (AMD EPYC).", "RPBE search for the perfect crystal's volume, in the DFT code (2 atoms): 5 s on 8 vCPUs (AMD EPYC).", "RPBE single points on r²SCAN's structures, in the DFT code (8 atoms): 139 s on 16 vCPUs (Intel Xeon).", "LDA search for the perfect crystal's volume, in the DFT code (2 atoms): 5 s on 8 vCPUs (AMD EPYC).", "LDA single points on r²SCAN's structures, in the DFT code (8 atoms): 51 s on 16 vCPUs (AMD EPYC)."]}